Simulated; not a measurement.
{"property": "how strain changes a point defect's energies", "host": "β-Ga2O3", "formula": "Ga2O3", "defect": "Be on a site of Ga paired with Zr on a site of Ga", "symbol": "Be_Ga–Zr_Ga", "method": "Plane-wave PAW DFT, in a supercell of 170 sites with one k-point away from Γ, Gaussian smearing of 0.01 eV and no symmetry, at 0 K and without vibrations, dispersion or spin–orbit coupling. Each charge starts from its own lowest site, structure and spin, which a search of many sites, rebonded shapes and random moves had found in r²SCAN and HSE06, without strain and with an older build. HSE06 relaxed the atoms to 0.005 eV/Å without strain, and to 0.01 at each strain of the series. DD-r²SCAN and r²SCAN each moved the atoms again, without strain. Each method has its own lattice and elastic constants, and its cutoff's middle is 510 eV in HSE06, 570 eV in DD-r²SCAN and 570 eV in r²SCAN. DD-r²SCAN is a dielectric-dependent global hybrid on r²SCAN, whose 26.5% of exact exchange is the inverse of r²SCAN's optical permittivity. G₀W₀ gives only the slope of the host's gap, on r²SCAN's orbitals and lattice and among 4×2×2 k-points, and warned that its gap or screening isn't converged. Each relaxed cell was searched for lower electronic states, with an open shell's net spin held. A strained one starts from the unstrained structure and magnetic order, so another form may come lower under strain. Dipoles come from the stress less the perfect supercell's, averaged over the defect's own symmetry. Charged formation energies have Kumagai and Oba's correction, with r²SCAN's static permittivity and its slope in the strain. Their dipoles take the band edge's own slope, in place of the program's estimated offset.", "known_error": "Against measurements, and as a share of their mean size, HSE06 missed the volumes of 12 dopants in Si, Ge, GaAs and diamond by 20% on average, the pressure shifts of 16 levels in Si, Ge, GaAs and InP by 19%, and the traceless dipoles of 6 defects in Si and diamond by 26%, with every clear sign right. Most of those levels' shifts are largely the band's own. No other host was checked, and so no oxide or nitride.", "definitions": "Strain and stress are positive in tension. The conventional cell's a lies along x and its b in the plane of x and y, and tensors are listed as xx, yy, zz, yz, xz and xy. The elastic dipole is minus the formation energy's slope in the strain, with the atoms' chemical potentials fixed. The relaxation volume is that energy's slope in the pressure, where 1 Å³ is 6.24 meV/GPa. It's the crystal's change of volume at a fixed number of sites. An atom's listed neighbours are only its nearest, and may leave out bonds that are over about a tenth longer. A charged defect's values depend on where its electrons go, and have the Fermi level tied to the valence band's top unless they name the conduction band. Where a strain splits either edge, dipoles and slopes take its mean, while the series takes the highest valence state and the lowest conduction one. Under biaxial strain the crystal is a film on the named plane with a free face, and under uniaxial stress a bar along the named direction with free sides, both by linear elasticity. The values hold only for the printed form and its copies under the host's symmetry. Any form on an unlike site or along an unlike bond wasn't strained, though it can lie close in energy and have slopes of the other sign.", "notes": ["All the methods share a supercell and k-point that needn't have the host's symmetry. Where an unpaired electron has nearly equal orbitals to choose from, that can pick one or turn the dipole."], "host_crystal": {"space_group": "C2/m", "a_b_c_Å": {"HSE06": [12.279, 3.042, 5.808], "DD-r²SCAN": [12.163, 3.017, 5.77], "r²SCAN": [12.256, 3.04, 5.809]}, "β_in_HSE06_degrees": 103.8, "volume_per_atom_Å3": {"HSE06": 10.53, "DD-r²SCAN": 10.28, "r²SCAN": 10.51}, "bulk_modulus_GPa": {"HSE06": 181, "DD-r²SCAN": 197, "r²SCAN": 181}, "elastic_constants_in_HSE06_GPa": {"C11": 246, "C12": 127, "C13": 135, "C15": -19, "C22": 357, "C23": 81, "C25": 14, "C33": 358, "C35": 8, "C44": 52, "C46": 18, "C55": 76, "C66": 99}, "band_gap_eV": {"HSE06": 4.19, "DD-r²SCAN": 5.74, "r²SCAN": 3.02}, "gap_under_pressure_meV_per_GPa": {"HSE06": 46.3, "DD-r²SCAN": 44.7, "r²SCAN": 45.0, "G₀W₀": 53.8}, "dipole_to_add_per_unit_charge_for_the_conduction_band_in_HSE06_eV": [8.4, 7.8, 9.0, 0.0, -0.6, 0.0]}, "states": [{"charge": 1, "net_spin_μB": 1, "structure_in_HSE06": {"point_group_within_0.04_Å": "1", "in_words": "One Be has 3 O at 1.60 to 1.68 Å and 1 O at 1.88 Å, and lies 0.24 Å from a site of Ga, which in the perfect crystal has 4 neighbours at a mean 1.84 Å. One Zr has 6 O at 2.02 to 2.16 Å, and lies on a site of Ga, which in the perfect crystal has 6 neighbours at a mean 2.00 Å. The largest moments, in μB, are 0.86 on O.", "nearest_atoms_Å": ["Be 0.77 0.75 -1.25", "Zr -0.77 -0.75 1.25", "O 1.62 2.10 -1.18", "O 1.60 -0.63 -1.16", "O -0.58 0.77 -0.24", "O 0.32 0.74 -3.08", "O -1.15 0.83 2.45", "O 1.22 -0.79 1.61", "O -1.15 -2.38 2.43", "O -2.77 -0.77 0.54", "O -0.66 -2.33 -0.22"]}, "Bader_charges_and_volumes_in_HSE06": "Be +1.76 e and 1.5 Å³; Zr +2.75 e and 9.6 Å³; the perfect host's Ga +2.01 e and 7.7 Å³; the perfect host's O -1.34 e and 12.4 Å³", "elastic_dipole_eV": {"HSE06": [1.0, 1.4, 3.9, 0.0, 1.5, -0.1], "DD-r²SCAN": [1.9, 2.7, 4.8, 0.0, 1.8, -0.1], "r²SCAN": [0.9, 1.5, 2.4, 0.0, 0.9, -0.1]}, "relaxation_volume_Å3": {"HSE06": 1.7, "DD-r²SCAN": 2.4, "r²SCAN": 1.3}, "relaxation_volume_with_the_Fermi_level_at_the_conduction_band_Å3": {"HSE06": 9.2, "DD-r²SCAN": 9.6, "r²SCAN": 8.6}, "slopes_of_the_formation_energy": {"meV_per_%_of_biaxial_strain": {"(0 0 1)": {"HSE06": -3, "DD-r²SCAN": -19, "r²SCAN": -10}}, "meV_per_%_of_strain_under_uniaxial_stress": {"[1 0 0]": {"HSE06": 1, "DD-r²SCAN": -2, "r²SCAN": 0}}}}, {"charge": 0, "net_spin_μB": 0, "structure_in_HSE06": {"point_group_within_0.1_Å": "1", "in_words": "One Be has 4 O at 1.63 to 1.74 Å, and lies on a site of Ga, which in the perfect crystal has 4 neighbours at a mean 1.84 Å. One Zr has 6 O at 1.97 to 2.29 Å, and lies 0.23 Å from a site of Ga, which in the perfect crystal has 6 neighbours at a mean 2.00 Å.", "nearest_atoms_Å": ["Be 0.09 -0.75 1.41", "Zr -0.10 0.75 -1.41", "O 0.98 -2.09 1.62", "O 0.96 0.68 1.52", "O -0.38 -0.83 -0.27", "O -1.23 -0.71 2.54", "O -0.42 2.44 -0.38", "O 1.94 0.81 -1.28", "O -2.04 0.81 -2.28", "O 0.08 -0.72 -3.02", "O 0.07 2.37 -3.02"]}, "Bader_charges_and_volumes_in_HSE06": "Be +1.76 e and 1.5 Å³; Zr +2.72 e and 9.9 Å³", "elastic_dipole_eV": {"HSE06": [-0.5, -0.7, -2.0, 0.1, 0.7, 0.2], "DD-r²SCAN": [0.0, 0.4, -1.9, 0.2, 0.7, 0.2], "r²SCAN": [-0.4, 0.0, -2.3, 0.1, 0.5, 0.2]}, "relaxation_volume_Å3": {"HSE06": -0.8, "DD-r²SCAN": -0.3, "r²SCAN": -0.7}, "slopes_of_the_formation_energy": {"meV_per_%_of_biaxial_strain": {"(0 0 1)": {"HSE06": -1, "DD-r²SCAN": -17, "r²SCAN": -12}}, "meV_per_%_of_strain_under_uniaxial_stress": {"[1 0 0]": {"HSE06": -6, "DD-r²SCAN": -8, "r²SCAN": -5}}}}], "levels": [{"transition": "(+1/0)", "notes": ["These charges' lowest forms are different centres, on unlike sites, along unlike axes or with their parts exchanged. So this level and its shifts hold only if the defect can move from one to the other.", "In r²SCAN it lies outside the gap."], "above_the_valence_band_eV": {"HSE06": 0.69, "DD-r²SCAN": 1.46, "r²SCAN": -0.14}, "growth_of_its_distance_from_the_valence_band_meV_per_GPa": {"HSE06": -16, "DD-r²SCAN": -17, "r²SCAN": -13}, "growth_of_its_distance_from_the_conduction_band_meV_per_GPa": {"HSE06": 62, "DD-r²SCAN": 62, "r²SCAN": 58}}], "agreement_of_the_methods": "Each of the defect's volumes and slopes has 3 methods. Of the 7 that aren't close to zero, they agree on every sign, and their range is a median 45% of the largest size. They agree on the order of the charges' volumes.", "series_in_HSE06": {"hydrostatic_pressure": {"volume_change_%": [-1.5, 0.0, 1.5], "pressure_GPa": [2.8, 0.0, -2.63], "band_gap_eV": [4.316, 4.19, 4.065], "charge_+1": {"change_in_formation_energy_meV": [28, 0, -32], "the_same_at_the_conduction_band_meV": [154, 0, -157], "mean_distance_from_Be_to_its_3_nearest_O_Å": [1.622, 1.629, 1.633], "mean_distance_from_Zr_to_its_6_nearest_O_Å": [2.081, 2.087, 2.093]}, "charge_0": {"change_in_formation_energy_meV": [-17, 0, 12], "mean_distance_from_Be_to_its_4_nearest_O_Å": [1.683, 1.694, 1.706], "mean_distance_from_Zr_to_its_5_nearest_O_Å": [2.063, 2.068, 2.073]}, "(+1/0)_between_different_centres_above_the_valence_band_eV": [0.65, 0.695, 0.738]}, "biaxial_strain_on_(0 0 1)": {"strain_%": [-2.0, -1.0, 0.0, 1.0, 2.0], "stress_GPa": [-7.17, -3.62, 0.0, 3.62, 7.17], "volume_change_per_unit_strain": 1.39, "band_gap_eV": [4.386, 4.293, 4.19, 4.038, 3.861], "rise_of_the_valence_top_beyond_its_mean_slope_meV": [-2, -1, 0, 41, 98], "charge_+1": {"change_in_formation_energy_meV": [-3, 0, 0, 36, 81], "the_same_at_the_conduction_band_meV": [193, 103, 0, -117, -249], "mean_distance_from_Be_to_its_3_nearest_O_Å": [1.6, 1.614, 1.629, 1.644, 1.659], "mean_distance_from_Zr_to_its_6_nearest_O_Å": [2.074, 2.081, 2.087, 2.093, 2.1]}, "charge_0": {"change_in_formation_energy_meV": [1, 1, 0, -3, -9], "mean_distance_from_Be_to_its_4_nearest_O_Å": [1.679, 1.686, 1.694, 1.703, 1.712], "mean_distance_from_Zr_to_its_5_nearest_O_Å": [2.057, 2.062, 2.068, 2.074, 2.08]}, "(+1/0)_between_different_centres_above_the_valence_band_eV": [0.699, 0.695, 0.695, 0.656, 0.605]}, "uniaxial_stress_along_[1 0 0]": {"strain_%": [-1.0, 0.0, 1.0], "stress_GPa": [-1.6, 0.0, 1.59], "volume_change_per_unit_strain": 0.39, "band_gap_eV": [4.221, 4.19, 4.157], "charge_+1": {"change_in_formation_energy_meV": [-2, 0, 4], "the_same_at_the_conduction_band_meV": [29, 0, -29], "mean_distance_from_Be_to_its_3_nearest_O_Å": [1.626, 1.629, 1.631], "mean_distance_from_Zr_to_its_6_nearest_O_Å": [2.086, 2.087, 2.088]}, "charge_0": {"change_in_formation_energy_meV": [6, 0, -5], "mean_distance_from_Be_to_its_4_nearest_O_Å": [1.693, 1.694, 1.696], "mean_distance_from_Zr_to_its_5_nearest_O_Å": [2.066, 2.068, 2.07]}, "(+1/0)_between_different_centres_above_the_valence_band_eV": [0.703, 0.695, 0.685]}}, "run_times": ["HSE06 relaxation and search for lower states of the perfect supercell, in the DFT code (170 atoms): 29 s on one H200.", "HSE06 relaxation and search for lower states, in the DFT code, 2 runs (170 atoms): 35 to 39 s each on one H100.", "HSE06 relaxations and searches for lower states under strain of the perfect supercell, in the DFT code, 2 runs (170 atoms): 53 to 57 s each on one H200.", "HSE06 relaxations and searches for lower states under strain of the perfect supercell, in the DFT code (170 atoms): 91 s on one H100.", "HSE06 relaxations and searches for lower states under strain, in the DFT code, 2 runs (170 atoms): 198 to 273 s each on one H100.", "DD-r²SCAN relaxation and search for lower states of the perfect supercell, in the DFT code (170 atoms): 42 s on one H200.", "DD-r²SCAN relaxation and search for lower states, in the DFT code, 2 runs (170 atoms): 45 to 57 s each on one H100.", "r²SCAN relaxation and search for lower states of the perfect supercell, in the DFT code (170 atoms): 139 s on 8 vCPUs (AMD EPYC).", "r²SCAN relaxation and search for lower states, in the DFT code, 2 runs (170 atoms): 345 to 387 s each on 8 vCPUs (AMD EPYC 9755)."]}